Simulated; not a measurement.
{"formula": "Cs4BaSn3Se9", "space_group": "R3", "property": "orbital make-up of the electronic states", "method": {"name": "r²SCAN+rVV10, with Löwdin's projections of the states", "program": "our DFT code", "known_error": "In our tests on 61 crystals, our DFT code and VASP agreed within 0.05 eV on a centre and 1 point on a share nine times in ten, but another choice of orbitals often changes a share by 10 to 60% of itself, and typically moves a centre by 0.1 eV, or by 0.3 for an early metal's d and 0.7 for a metal's p."}, "notes": ["Our DFT code projects the states on free atoms' orbitals, made orthogonal by Löwdin's method, and our own script averages over energy, so counts and shares are approximate.", "A shell's centre is the mean energy of the middle 80% of its filled states, over all its element's atoms, and its marks are the means around their 10% and 90% points. Its count includes its share of the bonds, so a formally empty shell has one too.", "Energies are from the valence-band top, and states are counted down to −17 eV. A shell may have gaps between its marks, so its centre is a mean and needn't be a level. Weight in a distant band can pull a mark far out, and the centre too.", "The shares of the highest filled and the lowest empty state are means over any states that are degenerate with them. Those within 0.3 eV can differ, since a flatter band nearby can outweigh that state.", "The rest of the states lies in shells that aren't named, such as most elements' outer s, or in no orbital, as between the atoms. Most metals' empty p shells aren't projected on, so their neighbours' counts and shares take in part of that weight.", "The empty d shell of Ba is projected on for the shares, and not for the counts.", "The empty d shell of Cs isn't projected on, so the other atoms' shares take in part of that weight.", "The d shell of Ba is wide enough to take in part of the neighbours' states, so its weight in the filled states can be too high.", "These states are calculated without spin–orbit coupling, which would split Ba 5p, Cs 5p, Se 4p and Sn 5p.", "The remaining notes are on the crystal's structure and ground state.", "The gap in r²SCAN+rVV10 is typically 20 to 30% too narrow, by our tests."], "values": {"filled_shells": {"Cs 5p": {"electrons_per_atom": 6.0, "centre_eV": -7.81, "lower_mark_eV": -8.2, "upper_mark_eV": -7.6}, "Ba 5p": {"electrons_per_atom": 6.0, "centre_eV": -11.89, "lower_mark_eV": -12.4, "upper_mark_eV": -11.1}, "Sn 5s": {"electrons_per_atom": 1.2, "centre_eV": -7.51, "lower_mark_eV": -12.8, "upper_mark_eV": -5.5}, "Sn 5p": {"electrons_per_atom": 2.1, "centre_eV": null, "lower_mark_eV": null, "upper_mark_eV": -1.7}, "Se 4p": {"electrons_per_atom": 4.8, "centre_eV": -1.27, "lower_mark_eV": -3.9, "upper_mark_eV": -0.2}}, "shares_within_0.3_eV_of_the_valence_band_top_percent": {"Se 4p": 95, "Sn 5p": 1, "Ba 5d": 1, "the rest": 3}, "shares_within_0.3_eV_of_the_conduction_band_bottom_percent": {"Se 4p": 49, "Sn 5s": 27, "Ba 5d": 3, "Sn 5p": 2, "the rest": 20}, "shares_of_the_highest_filled_state_percent": {"Se 4p": 96, "the rest": 3}, "shares_of_the_lowest_empty_state_percent": {"Se 4p": 40, "Sn 5s": 21, "Sn 5p": 1, "the rest": 37}}, "structure": {"cell": {"a": 14.764, "c": 9.757}, "sites": [["Cs", "3a", 0, 0, 0], ["Cs", "9b", 0.0078, 0.4482, 0.3226], ["Ba", "3a", 0, 0, 0.457], ["Sn", "9b", 0.0111, 0.5677, 0.9198], ["Se", "9b", 0.0171, 0.5903, 0.6577], ["Se", "9b", 0.0317, 0.2021, 0.2844], ["Se", "9b", 0.1734, 0.1172, 0.6977]], "relaxed_in": "r²SCAN+rVV10", "starting_structure": "a guess, made by putting other elements into another crystal's structure, and relaxing or resizing it with learned potentials"}, "ground_state": {"method": "r²SCAN+rVV10", "program": "our DFT code", "energy_above_hull_meV_per_atom": 0, "magnetic_order": "none"}, "notes_on_the_results": {"notes": ["Part of Sn 5p lies far down, among the s bands, which pull its lower mark down to −12.0 eV, and can pull its centre too, which comes out at −4.49 eV, so neither is given as a value.", "The highest energy at which Cs 5p holds most of the states is −7.52 eV, and the next band begins 0.70 eV above that. The highest energy at which Ba 5p holds most of the states is −12.22 eV, with no empty range between that and the next filled states."]}, "run_times": {"this_property": ["Our DFT code, r²SCAN+rVV10 single point with density of states, 2 runs (17 atoms, 4×4×4 k-mesh, 7×7×7 k-mesh for the density of states): 58 to 93 s each on 16 vCPUs.", "Of these, the runs added for the analysis of the shells (methods run: r²SCAN+rVV10) used 15 vCPU-minutes.", "Of these, the runs added for the analysis of the band edges (methods run: r²SCAN+rVV10) used 25 vCPU-minutes.", "A calculation may also rest on runs that weren't added for it."]}}